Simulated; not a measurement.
{"material": "P4₂/nmc Zn₃P₂(001) on P-4m2 Ga₂AsP(001) [zincblende (100)]", "family": "junctions of semiconductors and insulators", "design": {"substrate": "Ga2AsP", "film": "Zn3P2", "fit": 1}, "method": "One abrupt interface between two stoichiometric slabs in vacuum, at 0 K, with the film strained to the substrate. Indices are on the axes of each space group's standard setting. Each crystal was relaxed beforehand in r²SCAN+rVV10 in VASP. The learned potential PET-MAD ranked its faces and endings, and with D3 chose the arrangement, and but for magnetic metals and some other magnets set the film's thinning and inner displacements and each slab's far face, which DFT holds as they are. r²SCAN+rVV10 in our DFT code (PAW, 480 eV, dipole correction) relaxed up to 6 Å on each side of the interface, and the same atoms of each slab alone, for up to three pairs of endings. The values are those of the pair with the highest work of separation less the cost of its two cuts, which is the potential's less what the bare slabs gain in DFT. Band edges are those of the unstrained bulk crystals in HSE06, plus any spin–orbit shift from r²SCAN in VASP, lined up by the atoms' potentials in each slab's middle, and followed to the interface along any field there.", "check_against_measurements": {"summary": "The valence offsets were compared with published measurements on 103 pairs, whatever face was measured, and the conduction offsets on 40, many of them derived from measured gaps. They were 0.91 and 0.93 eV off (root mean square). Half of the valence offsets were within 0.38 eV, but 19 missed by over 1 eV, and the worst by 3.9 eV. Sorted afterwards, those with a face that is said to be made neutral by a partly filled plane, or with a warning of a field, did no better than predicting no change, and those with a gap of over 6 eV were about 1.2 eV off. The work and the dipole are unchecked. About a fifth of the library was added after this comparison: most of its magnets, ordered alloys and semimetals, every crystal of over 24 atoms, and those with Pr, Nd or a noble gas.", "properties": {"valence offset": {"bar": "missed, with a mean error in a change of 0.92 eV, against a bar of 0.35 and 1.76 for predicting no change", "least_change_taken_as_resolved": "0.95 eV"}, "conduction offset": {"bar": "missed, with a mean error in a change of 0.70 eV, against a bar of 0.35 and 1.42 for predicting no change", "least_change_taken_as_resolved": "0.95 eV"}}}, "warnings": ["Under this face, Ga₂AsP's ordered cell has planes with unlike shares of As and P, where a random alloy's are alike. So its bare levels and the values belong to this ordering and ending, and needn't be the alloy's.", "Ga₂AsP is a small ordered cell, which stands for a crystal whose mixed atoms are usually disordered. Its gap and band edges may differ from a random one's by a few tenths of an eV.", "Only those faces of Zn₃P₂ that have small cells were tried, so it may have one of lower energy.", "Nothing tests how far the two crystals would react in time, or whether this interface could be grown. Other faces, endings or oxygen contents can give very different values."], "caution": "Some of these results are doubtful; see the notes after them.", "substrate": {"formula": "Ga2AsP", "space_group": "P-4m2", "lattice_lengths_A": [3.912, 3.912, 5.561], "face": "(001)", "cells_in_the_ending": 2, "outer_planes_before_relaxing": "Ga, P₂ at 1.3 Å, Ga₂ at 2.7 Å", "on_the_relaxed_bare_face": "each element's outermost atom lies at a depth of 0.0 Å for Ga, 0.2 Å for P and 3.1 Å for As", "hse06_gap_eV": 1.76, "r2scan_rvv10_gap_without_spin_orbit_coupling_eV": 1.45, "spin_orbit_coupling_included": true, "bare_ionisation_energy_eV": 5.08, "bare_electron_affinity_eV": 3.32}, "film": {"formula": "Zn3P2", "space_group": "P4_2/nmc", "lattice_lengths_A": [7.996, 7.996, 11.306], "face": "(001)", "cells_in_the_ending": 1, "outer_planes_before_relaxing": "Zn₂, P₂ at 1.2 Å, Zn₄ at 2.7 Å (the cut goes through a plane of P₄, and leaves it partly filled, with P₂)", "on_the_relaxed_bare_face": "each element's outermost atom lies at a depth of 0.0 Å for P and 0.2 Å for Zn", "note": "The lattice lengths are the unstrained crystal's, and the bare levels the strained film's.", "hse06_gap_eV": 1.17, "r2scan_rvv10_gap_without_spin_orbit_coupling_eV": 0.67, "spin_orbit_coupling_included": true, "bare_ionisation_energy_eV": 4.62, "bare_electron_affinity_eV": 3.45}, "fit": "1 cell of Zn₃P₂(001) on 4 of Ga₂AsP(001), with [100] along [010], in 61.2 Å² and 144 atoms; the film is strained by −2.1% and −2.1% in the plane and +2.1% along its normal", "values": {"valence_offset_eV": 0.48, "conduction_offset_eV": -0.11, "work_of_separation_J_per_m2": 0.92, "shortest_distance_across_A": 2.36, "interface_dipole_eV": 0.01, "alignment": "between types I and II, as the two conduction edges are nearly level"}, "standard_errors": {}, "definitions": {"valence_offset_eV": "The film's valence edge less the substrate's.", "conduction_offset_eV": "The film's conduction edge less the substrate's.", "work_of_separation_J_per_m2": "The energy to part the interface into two relaxed slabs, with the film still strained.", "shortest_distance_across_A": "The shortest distance between an atom of the substrate and one of the film.", "interface_dipole_eV": "How far joining raises the film's levels against the substrate's, from where a common vacuum level puts them."}, "search": ["the learned potential PET-MAD, with D3's dispersion, relaxed 64 placings of 4 pairs of endings, and has a work of separation of 0.94 J/m² for this one", "Ga₂AsP(001) is made neutral by a partly filled outer plane, and ends, before relaxing and in 2 cells of its face, in Ga, P₂ at 1.3 Å, Ga₂ at 2.7 Å", "Zn₃P₂ ends, before relaxing and in one cell of its face, in Zn₂, P₂ at 1.2 Å, Zn₄ at 2.7 Å (the cut goes through a plane of P₄, and leaves it partly filled, with P₂)", "Ga₂AsP's indices are on its ordered cell's axes, and its (001) is the (100) face of its parent zincblende"], "other_endings": ["in the same DFT with Ga₂AsP ending in Ga, As₂ at 1.4 Å, Ga₂ at 2.9 Å, which ranks 0.17 J/m² behind: valence offset +0.42 eV, conduction offset −0.17 eV, dipole +0.11 eV and work of separation 0.75 J/m², with a bare ionisation energy of 4.93 eV for Ga₂AsP and Zn–As nearest across (its joined cell's furthest atom, of Zn, moved 1.06 Å; less sure, for a rearranged bare slab)", "in the same DFT with Zn₃P₂ ending in P₂, Zn₂ at 1.2 Å, Zn₄ at 1.6 Å, P₄ at 2.9 Å (the cut goes through a plane of P₄, and leaves it partly filled, with P₂), which ranks 0.26 J/m² behind: valence offset −0.10 eV, conduction offset −0.69 eV, dipole −0.56 eV and work of separation 0.66 J/m², with a bare ionisation energy of 4.62 eV for Zn₃P₂ and P–P nearest across (its joined cell's furthest atom, of Zn, moved 1.63 Å; less sure, for a rearranged joined cell and a rearranged bare slab)"], "bonding": "shortest distance across 2.36 Å (Zn–P, the film's atom first); contacts within 1.17 times their covalent radii and 0.7 Å of both atoms' shortest: Zn–P 4.9 per nm² at 2.36–2.46 Å, P–Ga 3.3 per nm² at 2.40–2.42 Å, Zn–Ga 1.6 per nm² at 2.63 Å", "structure": {"cell_A": [[0.0, 7.824, 0.0], [-7.824, 0.0, 0.0], [0.0, 0.0, 60.48]], "symbols": "Ga As As Ga Ga P P Ga Ga As As Ga Ga P P Ga Ga As As Ga Ga P P Ga Ga As As Ga Ga P P Ga Ga As As Ga Ga P P Ga Ga As As Ga Ga P P Ga Ga As As Ga Ga P P Ga Ga As As Ga Ga P P Ga Zn Zn P P Zn Zn Zn Zn P P P P Zn Zn Zn Zn Zn Zn P P P P Zn Zn Zn Zn Zn Zn P P P P Zn Zn Zn Zn Zn Zn P P P P Zn Zn Zn Zn Zn Zn P P P P Zn Zn Zn Zn Zn Zn P P P P Zn Zn Zn Zn Zn Zn P P P P Zn Zn Zn Zn P P Zn Zn", "substrate_atoms": 64, "positions_from_the_learned_potential_A": [[-1.96, 3.92, 7.28], [-0.32, 0.0, 7.39], [-7.5, 3.92, 7.39], [-7.82, 5.87, 8.92], [-0.0, 1.96, 8.92], [-5.87, 1.95, 10.29], [-5.87, 5.88, 10.29], [-5.87, 3.91, 11.62], [-1.96, 3.91, 11.62], [0.0, 0.0, 13.06], [0.0, 3.91, 13.06], [0.0, 5.87, 14.5], [0.0, 1.96, 14.5], [-5.87, 1.96, 15.84], [-5.87, 5.87, 15.84], [-5.87, 3.91, 17.19], [-1.96, 3.91, 17.19], [0.0, 0.0, 18.62], [0.0, 3.91, 18.62], [0.0, 5.87, 20.06], [0.0, 1.96, 20.06], [-5.87, 1.96, 21.41], [-5.87, 5.87, 21.41], [-5.86, 3.92, 22.74], [-1.96, 3.92, 22.73], [-0.02, 7.8, 24.19], [-0.01, 3.91, 24.15], [-0.1, 5.83, 25.62], [-0.15, 1.96, 25.57], [-5.88, 1.7, 26.82], [-5.88, 5.9, 26.88], [-5.89, 3.78, 27.48], [-5.87, 0.0, 7.28], [-4.23, 3.92, 7.39], [-3.59, 0.01, 7.39], [-3.91, 1.96, 8.92], [-3.91, 5.87, 8.92], [-1.96, 5.86, 10.29], [-1.95, 1.96, 10.29], [-1.96, 0.0, 11.62], [-5.87, 0.0, 11.62], [-3.91, 3.91, 13.06], [-3.91, 0.0, 13.06], [-3.91, 1.96, 14.5], [-3.91, 5.87, 14.5], [-1.96, 5.87, 15.84], [-1.96, 1.96, 15.84], [-1.96, 0.0, 17.19], [-5.87, 0.0, 17.19], [-3.91, 3.91, 18.62], [-3.91, 0.0, 18.62], [-3.91, 1.96, 20.06], [-3.91, 5.87, 20.06], [-1.96, 5.87, 21.41], [-1.96, 1.96, 21.41], [-1.96, 7.82, 22.73], [-5.86, 7.82, 22.76], [-3.9, 3.91, 24.16], [-3.89, 7.8, 24.2], [-3.77, 1.96, 25.58], [-3.81, 5.83, 25.64], [-1.94, 5.87, 27.11], [-1.95, 2.34, 27.01], [-1.95, 0.27, 27.93], [-5.82, 3.9, 53.19], [-2.02, 3.9, 53.2], [-0.01, 3.82, 52.49], [-3.92, 3.88, 52.21], [-0.01, 5.44, 50.78], [-0.0, 2.23, 50.77], [-3.91, 2.26, 50.49], [-3.92, 5.47, 50.47], [-1.89, 1.85, 49.55], [-1.89, 5.87, 49.55], [-5.95, 5.85, 49.56], [-5.93, 1.83, 49.56], [-5.67, 3.84, 48.29], [-2.15, 3.86, 48.29], [-2.21, 7.77, 48.23], [-5.61, 7.75, 48.24], [-7.82, 1.87, 47.85], [-7.82, 5.83, 47.85], [-0.0, 3.85, 46.72], [-3.91, 3.85, 46.71], [-0.0, 7.77, 46.63], [-3.91, 7.77, 46.62], [-3.92, 1.92, 45.45], [-3.92, 5.78, 45.45], [-1.71, 3.85, 45.12], [-6.12, 3.85, 45.12], [-6.12, 7.77, 45.03], [-1.71, 7.77, 45.03], [-1.99, 1.92, 43.78], [-1.99, 5.78, 43.78], [-5.84, 5.78, 43.78], [-5.84, 1.92, 43.78], [-0.0, 1.65, 42.53], [-0.0, 6.06, 42.53], [-3.92, 6.06, 42.44], [-3.92, 1.65, 42.44], [-5.85, 3.85, 42.11], [-1.99, 3.85, 42.11], [-0.0, 3.85, 40.95], [-0.0, 7.77, 40.93], [-3.92, 3.85, 40.86], [-3.92, 7.77, 40.84], [-5.9, 7.77, 39.68], [-1.93, 7.77, 39.68], [-0.0, 5.56, 39.35], [-0.0, 2.15, 39.35], [-3.92, 2.15, 39.25], [-3.92, 5.56, 39.26], [-1.93, 1.87, 38.01], [-1.93, 5.84, 38.01], [-5.9, 5.84, 38.01], [-5.9, 1.87, 38.01], [-5.62, 3.85, 36.76], [-2.21, 3.85, 36.76], [-2.21, 7.77, 36.66], [-5.62, 7.77, 36.66], [-0.0, 1.87, 36.34], [-0.0, 5.84, 36.34], [-0.0, 3.85, 35.17], [-3.91, 3.85, 35.18], [-0.04, 7.76, 35.08], [-3.9, 7.78, 35.1], [-3.89, 1.93, 33.92], [-3.93, 5.79, 33.97], [-1.68, 3.82, 33.56], [-6.15, 3.85, 33.55], [-6.08, 0.02, 33.53], [-1.74, 7.74, 33.43], [-2.02, 1.95, 32.27], [-1.99, 5.69, 32.18], [-5.83, 5.8, 32.34], [-5.84, 1.98, 32.23], [-0.03, 1.5, 31.26], [-7.75, 6.27, 31.26], [-4.01, 6.22, 31.08], [-3.91, 1.55, 31.05], [-0.09, 7.81, 29.52], [-3.85, 7.81, 29.41], [-5.91, 7.69, 28.39], [-1.93, 6.07, 29.55]], "relaxed_positions_A": [[-1.96, 3.92, 7.28], [-0.32, 0.0, 7.39], [-7.5, 3.92, 7.39], [-7.82, 5.87, 8.92], [-0.0, 1.96, 8.92], [-5.87, 1.95, 10.29], [-5.87, 5.88, 10.29], [-5.87, 3.91, 11.62], [-1.96, 3.91, 11.62], [0.0, 0.0, 13.06], [0.0, 3.91, 13.06], [0.0, 5.87, 14.5], [0.0, 1.96, 14.5], [-5.87, 1.96, 15.84], [-5.87, 5.87, 15.84], [-5.87, 3.91, 17.19], [-1.96, 3.91, 17.19], [0.0, 0.0, 18.62], [0.0, 3.91, 18.62], [0.0, 5.87, 20.06], [0.0, 1.96, 20.06], [-5.87, 1.96, 21.41], [-5.87, 5.87, 21.41], [-5.87, 3.92, 22.74], [-1.96, 3.91, 22.73], [-0.02, 7.8, 24.22], [-0.01, 3.91, 24.15], [-0.11, 5.82, 25.64], [-0.15, 1.98, 25.61], [-5.88, 1.72, 26.86], [-5.88, 5.93, 26.88], [-5.88, 3.81, 27.53], [-5.87, 0.0, 7.28], [-4.23, 3.92, 7.39], [-3.59, 0.01, 7.39], [-3.91, 1.96, 8.92], [-3.91, 5.87, 8.92], [-1.96, 5.86, 10.29], [-1.95, 1.96, 10.29], [-1.96, 0.0, 11.62], [-5.87, 0.0, 11.62], [-3.91, 3.91, 13.06], [-3.91, 0.0, 13.06], [-3.91, 1.96, 14.5], [-3.91, 5.87, 14.5], [-1.96, 5.87, 15.84], [-1.96, 1.96, 15.84], [-1.96, 0.0, 17.19], [-5.87, 0.0, 17.19], [-3.91, 3.91, 18.62], [-3.91, 0.0, 18.62], [-3.91, 1.96, 20.06], [-3.91, 5.87, 20.06], [-1.96, 5.87, 21.41], [-1.96, 1.96, 21.41], [-1.96, 7.82, 22.75], [-5.87, 7.82, 22.77], [-3.91, 3.91, 24.16], [-3.9, 7.8, 24.22], [-3.78, 1.98, 25.62], [-3.81, 5.82, 25.66], [-1.95, 5.9, 27.12], [-1.96, 2.36, 27.05], [-1.96, 0.3, 28.02], [-5.81, 3.91, 53.24], [-2.01, 3.91, 53.26], [0.0, 3.83, 52.55], [-3.9, 3.88, 52.26], [0.0, 5.44, 50.84], [0.01, 2.24, 50.82], [-3.9, 2.27, 50.54], [-3.9, 5.48, 50.53], [-1.88, 1.85, 49.61], [-1.88, 5.87, 49.61], [-5.94, 5.85, 49.62], [-5.92, 1.84, 49.62], [-5.66, 3.85, 48.35], [-2.14, 3.86, 48.34], [-2.19, 7.77, 48.29], [-5.6, 7.76, 48.3], [-7.8, 1.88, 47.9], [-7.81, 5.84, 47.9], [0.01, 3.86, 46.78], [-3.9, 3.86, 46.76], [0.01, 7.77, 46.69], [-3.9, 7.77, 46.67], [-3.9, 1.93, 45.51], [-3.9, 5.79, 45.51], [-1.7, 3.86, 45.18], [-6.11, 3.86, 45.18], [-6.11, 7.77, 45.08], [-1.69, 7.77, 45.08], [-1.97, 1.93, 43.84], [-1.97, 5.79, 43.84], [-5.83, 5.79, 43.84], [-5.83, 1.93, 43.84], [0.01, 1.65, 42.59], [0.01, 6.07, 42.59], [-3.9, 6.07, 42.49], [-3.9, 1.65, 42.49], [-5.83, 3.86, 42.17], [-1.97, 3.86, 42.17], [0.01, 3.86, 41.0], [0.01, 7.77, 40.99], [-3.9, 3.86, 40.91], [-3.9, 7.77, 40.9], [-5.89, 7.77, 39.73], [-1.92, 7.77, 39.73], [0.01, 5.57, 39.41], [0.01, 2.15, 39.41], [-3.9, 2.16, 39.31], [-3.9, 5.56, 39.31], [-1.92, 1.88, 38.06], [-1.92, 5.84, 38.06], [-5.88, 5.84, 38.06], [-5.88, 1.88, 38.06], [-5.61, 3.86, 36.81], [-2.2, 3.86, 36.81], [-2.2, 7.77, 36.72], [-5.61, 7.77, 36.72], [0.01, 1.88, 36.39], [0.01, 5.84, 36.39], [0.01, 3.86, 35.23], [-3.9, 3.85, 35.22], [-0.02, 7.77, 35.12], [-3.89, 7.79, 35.13], [-3.93, 1.94, 33.95], [-3.99, 5.8, 34.05], [-1.7, 3.82, 33.64], [-6.15, 3.84, 33.59], [-6.09, 0.02, 33.53], [-1.75, 7.75, 33.49], [-1.99, 1.96, 32.32], [-1.97, 5.67, 32.24], [-5.84, 5.78, 32.35], [-5.84, 2.0, 32.24], [-0.03, 1.47, 31.27], [-7.77, 6.29, 31.3], [-3.98, 6.21, 31.15], [-3.88, 1.54, 31.11], [-0.09, 7.79, 29.52], [-3.85, 7.79, 29.46], [-5.89, 7.72, 28.42], [-1.94, 6.02, 29.58]], "largest_force_eV_per_A": 0.014}, "notes_on_the_results": {"warnings": ["Ga₂AsP's bare levels, and so the dipole, are those of its partly filled plane, and may be far from a real surface's. So may the line-up, where the crystals hardly bond.", "Zn₃P₂'s bare levels, and so the dipole, are those of its partly filled plane, and may be far from a real surface's. So may the line-up, where the crystals hardly bond.", "The joined cell has rearranged, moving an atom of Zn in Zn₃P₂ by 2.2 Å, and another search could end elsewhere.", "Alone, the slab of Zn₃P₂ has rearranged, moving an atom of Zn by 2.1 Å. Its bare levels are that slab's, and the work is measured against it."]}, "run_times": ["structure search with the learned potential PET-MAD and D3 (144 atoms): 412 s on 16 vCPUs (AMD EPYC).", "r²SCAN+rVV10 potentials and edges of a bulk crystal in our DFT code, 2 runs (4 to 40 atoms): 7 to 21 s each on 16 vCPUs (AMD EPYC, Intel Xeon).", "HSE06 band edges of a bulk crystal in our DFT code (4 atoms): 6 s on 16 vCPUs (AMD EPYC).", "HSE06 band edges of a bulk crystal in our DFT code (40 atoms): 12 s on 60 vCPUs (AMD EPYC).", "r²SCAN+rVV10 relaxation of a slab in our DFT code, 7 runs (64 to 144 atoms): 43 to 330 s each on 16 vCPUs (AMD EPYC, Intel Xeon).", "r²SCAN+rVV10 single point of a slab in our DFT code, 7 runs (64 to 144 atoms): 50 to 380 s each on 16 vCPUs (AMD EPYC, Intel Xeon)."]}